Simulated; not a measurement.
{"series": "Adsorption of the radicals CH3, NH2, OH and F on fluorinated wurtzite ZnO(10-10), with 11.9 F per nm²", "what_changes": "the element", "about": "These values are gathered from the members' own records, and the series may have further members that aren't given here. A pair of members is compared in the methods that have both. The methods disagree on it if two put it in opposite orders, each by more than any stated margin, and it's otherwise too close to tell if one is within that margin. Signs are counted likewise. A percentage is null where the mean size is within the margin. Agreement between methods doesn't show that they're right.", "quantities": [{"quantity": "adsorption energy, in eV", "methods_and_checks": ["Plane-wave PAW DFT, with one adsorbate in a periodic slab's cell. A learned potential proposed the poses, r²SCAN+rVV10 relaxed the best, and the other functionals took its lowest structure, which they relaxed again on metals and left as it was elsewhere, so another form may be lower in them. Each value is for the lowest structure found in which the adsorbate stays whole, counted from the clean slab and the free adsorbate, and is negative for binding. A member that reacted in every start, or in effect in its lowest structure, is missing. Reactions weren't searched for and no barrier was calculated, so a member with no remark on a lower product may be only metastable too. Members can also differ in their cell, as each one's coverage shows, and unlike surfaces in their slab's thickness and in how fully they're ended."], "members": [{"member": "NH2", "note": "0.7 per nm²; N bonded to the surface's Zn at 1.98 Å, with 2 Zn–F bonds of the slab opened; counted from a metastable form of the clean slab; its class is unchecked against measurements; its own record has a doubt", "r²SCAN+rVV10": -1.14, "rev-vdW-DF2": -1.21, "RPBE-D3": -1.01, "HSE06-D3": -0.18}, {"member": "OH", "note": "0.7 per nm²; O bonded to the surface's Zn at 2.01 Å, with 4 Zn–F and 1 Zn–O bonds of the slab opened, reaching below the outermost atoms; counted from a metastable form of the clean slab; its class is unchecked against measurements; its own record has a doubt", "r²SCAN+rVV10": -1.64, "rev-vdW-DF2": -1.67, "RPBE-D3": -1.46, "HSE06-D3": -0.6}, {"member": "F", "note": "0.7 per nm²; F bonded to the surface's Zn at 2.03 Å, with 1 Zn–O bond of the slab opened, reaching below the outermost atoms; counted from a metastable form of the clean slab; its class is unchecked against measurements; its own record has a doubt", "r²SCAN+rVV10": -2.5, "rev-vdW-DF2": -2.54, "RPBE-D3": -2.08, "HSE06-D3": -1.33}], "agreement": {"margin": 0.05, "all methods": {"on_each_member's_sign": {"agree": 3, "disagree": 0}, "on_each_pair's_order": {"agree": 3, "disagree": 0}}, "rev-vdW-DF2 against r²SCAN+rVV10": {"on_each_member's_sign": {"agree": 3, "disagree": 0}, "on_each_pair's_order": {"agree": 3, "disagree": 0}, "mean_difference": -0.0467, "mean_absolute_difference_as_percent_of_the_mean_size": 2.7, "mean_absolute_difference_in_changes_between_members_as_percent_of_their_mean_size": 2.9}, "RPBE-D3 against r²SCAN+rVV10": {"on_each_member's_sign": {"agree": 3, "disagree": 0}, "on_each_pair's_order": {"agree": 3, "disagree": 0}, "mean_difference": 0.243, "mean_absolute_difference_as_percent_of_the_mean_size": 13.8, "mean_absolute_difference_in_changes_between_members_as_percent_of_their_mean_size": 21.3}, "HSE06-D3 against r²SCAN+rVV10": {"on_each_member's_sign": {"agree": 3, "disagree": 0}, "on_each_pair's_order": {"agree": 3, "disagree": 0}, "mean_difference": 1.06, "mean_absolute_difference_as_percent_of_the_mean_size": 60.0, "mean_absolute_difference_in_changes_between_members_as_percent_of_their_mean_size": 15.4}}}]}